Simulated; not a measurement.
{"series": "Guests on sites of Al at the intrinsic stacking fault on (1 1 1) in zinc-blende AlP", "what_changes": "the guest", "about": "These values are gathered from the members' own records, and the series may have further members that aren't given here. A pair of members is compared in the methods that have both. The methods disagree on it if two put it in opposite orders, each by more than any stated margin, and it's otherwise too close to tell if one is within that margin. Signs are counted likewise. A percentage is null where the mean size is within the margin. Agreement between methods doesn't show that they're right.", "quantities": [{"quantity": "the segregation energy on the site nearest the fault's middle, in eV", "methods_and_checks": [{"for": ["Mn on a site of Al, at a charge of −1"], "about": "Each energy is against a site far from the fault, and is negative where the fault binds the guest. The fault is polar: in r²SCAN an electron's potential energy steps by +0.067 eV across it, as the height rises towards the cation face. So a negative guest lies 0.067 eV higher anywhere above the fault, until free carriers screen the step. Its energies are shifted to count from the crystal on the other side, with the repeated cell's own field taken out. Every method takes r²SCAN's step, so they agree more than they otherwise would. r²SCAN relaxed a member in the DFT code, with plane waves and PAW, and any other functional is a single point on that structure, scaled to its own volume but for HSE06 and TASK. No segregation energy has been checked against a measurement."}, {"for": ["Fe on a site of Al, neutral"], "about": "Each energy is against a site far from the fault, and is negative where the fault binds the guest. r²SCAN relaxed a member in the DFT code, with plane waves and PAW, and any other functional is a single point on that structure, scaled to its own volume but for HSE06 and TASK. No segregation energy has been checked against a measurement."}], "members": [{"member": "Mn on a site of Al, at a charge of −1", "r2SCAN": 0.019, "HSE06": 0.009, "PBEsol": 0.036}, {"member": "Fe on a site of Al, neutral", "r2SCAN": 0.004, "HSE06": -0.002, "PBEsol": 0.011}], "agreement": {"margin": 0.01, "all methods": {"on_each_member's_sign": {"agree": 0, "disagree": 0, "too_close_to_tell": 2}, "on_each_pair's_order": {"agree": 1, "disagree": 0}}, "HSE06 against r2SCAN": {"on_each_member's_sign": {"agree": 0, "disagree": 0, "too_close_to_tell": 2}, "on_each_pair's_order": {"agree": 1, "disagree": 0}, "mean_difference": -0.008, "mean_absolute_difference_as_percent_of_the_mean_size": 69.6, "mean_absolute_difference_in_changes_between_members_as_percent_of_their_mean_size": 26.7}, "PBEsol against r2SCAN": {"on_each_member's_sign": {"agree": 1, "disagree": 0, "too_close_to_tell": 1}, "on_each_pair's_order": {"agree": 1, "disagree": 0}, "mean_difference": 0.012, "mean_absolute_difference_as_percent_of_the_mean_size": 104.3, "mean_absolute_difference_in_changes_between_members_as_percent_of_their_mean_size": 66.7}}}, {"quantity": "the segregation energy on the next site, 2.8 Å from the fault's middle, in eV", "methods_and_checks": [{"for": ["Mn on a site of Al, at a charge of −1"], "about": "Each energy is against a site far from the fault, and is negative where the fault binds the guest. The fault is polar: in r²SCAN an electron's potential energy steps by +0.067 eV across it, as the height rises towards the cation face. So a negative guest lies 0.067 eV higher anywhere above the fault, until free carriers screen the step. Its energies are shifted to count from the crystal on the other side, with the repeated cell's own field taken out. Every method takes r²SCAN's step, so they agree more than they otherwise would. r²SCAN relaxed a member in the DFT code, with plane waves and PAW, and any other functional is a single point on that structure, scaled to its own volume but for HSE06 and TASK. No segregation energy has been checked against a measurement."}, {"for": ["Fe on a site of Al, neutral"], "about": "Each energy is against a site far from the fault, and is negative where the fault binds the guest. r²SCAN relaxed a member in the DFT code, with plane waves and PAW, and any other functional is a single point on that structure, scaled to its own volume but for HSE06 and TASK. No segregation energy has been checked against a measurement."}], "members": [{"member": "Mn on a site of Al, at a charge of −1", "r2SCAN": -0.012, "HSE06": -0.017, "PBEsol": -0.006}, {"member": "Fe on a site of Al, neutral", "r2SCAN": -0.01, "HSE06": -0.012, "PBEsol": -0.012}], "agreement": {"margin": 0.01, "all methods": {"on_each_member's_sign": {"agree": 0, "disagree": 0, "too_close_to_tell": 2}, "on_each_pair's_order": {"agree": 0, "disagree": 0, "too_close_to_tell": 1}}, "HSE06 against r2SCAN": {"on_each_member's_sign": {"agree": 1, "disagree": 0, "too_close_to_tell": 1}, "on_each_pair's_order": {"agree": 0, "disagree": 0, "too_close_to_tell": 1}, "mean_difference": -0.0035, "mean_absolute_difference_as_percent_of_the_mean_size": 31.8, "mean_absolute_difference_in_changes_between_members_as_percent_of_their_mean_size": null}, "PBEsol against r2SCAN": {"on_each_member's_sign": {"agree": 0, "disagree": 0, "too_close_to_tell": 2}, "on_each_pair's_order": {"agree": 0, "disagree": 0, "too_close_to_tell": 1}, "mean_difference": 0.002, "mean_absolute_difference_as_percent_of_the_mean_size": 36.4, "mean_absolute_difference_in_changes_between_members_as_percent_of_their_mean_size": null}}}]}